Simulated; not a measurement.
{"film": "amorphous InGaZnO₄ of low density (4.75 g/cm³)", "defect": "an oxygen vacancy", "series": "Oxygen vacancies in amorphous InGaZnO₄ of low density (4.75 g/cm³), from site to site", "method": "Plane-wave PAW DFT in our DFT code, at the one k-point (¼, ¼, ¼) and at the film's own fixed lattice. r²SCAN found the structures, with the middle of a smooth cutoff at 330 eV in the searches and then at 540 eV. HSE06, DD-PBE0 and HISS are single points at those structures, at 510 eV. DD-PBE0 has 1/ε∞ = 0.337 of exact exchange, by the film's calculated ε∞, and HISS is a double range-separated hybrid. An even number of electrons was relaxed without spin, and then tested for a lower magnetic state in r²SCAN, but in the hybrids only at saddles with a narrow gap. \"HSE06, relaxed\" is no single point, but has each structure converged again in HSE06. At each charge DFT relaxed starting structures about the site, and for a full shell that stayed there a learned potential proposed more. The lowest form at the site was taken, which needn't be the lowest in the cell. Where hops were searched, it then settled, step by step, into any lower minimum that it reaches with its electrons kept, either over less than 0.2 eV or, if that minimum is no hop away, by a way no higher than its lowest hop. Values are for the settled form unless they say otherwise. A vacancy lies at that O site of the perfect film which is left over when all O are matched to those by the least movement, so it can move while trapped electrons stay on some of the same metals. An ionised one often settles at another site, and its main level then includes that move. Annealing, which wasn't done, would let an ionised one find lower sites and the glass close up further about it, and so raise its levels. A hop moves an O or H by over 1.5 Å to another site, or changes what an H is bonded to. It keeps any trapped electrons at every minimum and saddle on its way, and in r²SCAN has a barrier back of at least 0.15 eV. Its barrier is r²SCAN's highest saddle over the start, with no zero-point energy or correction for images. Where it has several, those within 0.1 eV of that one were tested too, and some lower ones, as where its prefactor is large. Its rate adds the waiting time over any of them that lengthens the wait by a quarter or more in some method. An untested one may still be the slowest. A rate is along that one way, and counts no time in any minimum but the start. A hop's end may fall further. A single hop may be undone, so these aren't the activation energies of diffusion. Climbing-image nudged elastic bands (NEBs) ran towards the likeliest neighbouring minima. A saddle was sought at each hump, and any that converged was relaxed down both sides, until saddles, or NEBs with no hump, joined the two ends, or a few rounds had run. The lowest hops found are given, with each sort of end in turn. Rates are from harmonic transition-state theory with quantum modes and no thermal expansion, times Skodje and Truhlar's tunnelling factor for a parabolic barrier. A prefactor is one saddle's rate divided by exp(−barrier/kT), so it includes the zero-point energy, which the barrier leaves out. Every method's rate has r²SCAN's prefactor, in which any other mode within 15 cm⁻¹ of zero counts as 15. The modes are the whole cell's, at the lower cutoff. Structures and charges are r²SCAN's. In, Ga and Zn count as bonded to O within 2.65, 2.35 and 2.5 Å, and to H within 2.45, 2.2 and 2.25. A bond to O is broken or made if it passes that by 0.15 Å on both sides. Coordinates are in Å from the O, the vacant site, the H or the middle of two H.", "film's_making": "The film is modelled by 8 cubic, periodic and stoichiometric cells of 168 atoms, with no surface and no hydrogen of their own. A learned potential cooled each from a melt, at 10 K/ps from 1,900 to 700 K, in a swollen box that it then released, which left it less dense, with wider voids. r²SCAN relaxed the cells to zero pressure, though a cube keeps a shear stress of about 1 GPa, and aged them: it put a vacancy (neutral, and +2) or a proton at each O, or a hydride beside each metal atom, relaxed, undid that and relaxed again, and kept any form that was over 0.04 eV lower with no O–O or metal–metal bond. A wider search can still find lower ones. A sputtered or ALD film isn't made so, and its structure may differ.", "known_errors": "At 34 sites r²SCAN's search was repeated with twice the effort and another seed. Of their 50 lowest barriers, 37 stayed within 0.05 eV. The rest moved by a median of 24%, and three several-fold, mostly as the defect began in another form. At the full cutoff and with opposite finite differences, 12 hops' r²SCAN prefactors moved by 0.08 of a decade (root mean square; 20%), but the harmonic approximation itself wasn't tested. Converged again in cells eight times as large, in r²SCAN at the lower cutoff, 61 barriers moved by 0.10 eV (root mean square; 12% of their mean), and most where the defect rearranges the film widely. Nine more had saddles whose filled level lay over r²SCAN's conduction edge or within 0.3 eV of it, and at least four of those ionised. Even with their electrons kept at the defect, the nine fell by 25% on average (17% in HSE06 at those structures), and two by over 75%. At the same structures, 31 r²SCAN barriers differed in VASP by 0.05 eV (root mean square; 6%). Against the RPA at the same structures, 36 barriers of defects with H were on average 12% lower in r²SCAN, and 7 to 8% in HSE06 and DD-PBE0, while HISS's scattered by 12%. For 24 of bare vacancies, the root mean square difference was 5% in HSE06 and DD-PBE0, 10% in r²SCAN and 14% in HISS. ", "lab_check": "We found no measured barrier or rate that is known to be this defect's, so these values are unchecked. Models of films' anneals and transistors' drift that were built on like calculations have missed their tests against measurements.", "cell": {"atoms": "In24 Ga24 Zn24 O96", "side_Å": 13.84, "film's_density_g/cm³": 4.75}, "site": "cell 6, site 84 (InGa2Zn), an O that was chosen at random, apart from its cell's others", "charges": [{"charge": "+2", "start": {"vacant_O_site_in_the_perfect_film,_which_isn't_the_chosen_one": {"its_metals_(and_how_many_O_each_has)": "Ga at 1.85 Å (5 O), Ga at 1.85 Å (4 O), Zn at 2.08 Å (4 O)", "Bader_charge_e": -1.29, "electron's_potential_energy_over_the_mean_at_O_eV": 0.68}}, "search": "9 relaxations at neighbouring places, 42 NEBs and 46 saddles, after pooling with another search in this cell", "hops": [{"hop": "the vacancy moves", "saddles_on_the_way": 2, "film's_change": {"furthest_move": "O by 2.02 Å", "move_over_0.5_Å": "6 O, 6 Zn and 4 Ga", "bonds_broken": "1 In–O, 3 Ga–O and 4 Zn–O", "bonds_made": "3 Ga–O and 4 Zn–O"}, "saddle": {"its_unstable_mode_moves_most": "O", "moving_O's_metals": "Ga at 1.77 Å (3 O), Ga at 1.91 Å (5 O)", "atoms_within_3.5_Å_of_the_moving_O_xyz": "O 0.00 0.00 0.00; Ga -1.38 1.05 -0.36; Ga -0.02 -1.71 0.85; Zn 0.73 1.36 -2.34; O 1.17 -1.14 2.29; O -1.52 -1.22 2.03; O -1.10 1.78 -1.98; O 1.44 -2.53 -0.11; Ga 1.90 2.19 0.69; O 1.90 2.26 -1.10; O -2.72 1.46 0.69; In -0.25 -0.05 3.39", "imaginary_wavenumber_cm⁻¹": 80}, "end": {"metals_about_the_emptied_site": "InGa2"}, "end_over_the_start_eV": {"r²SCAN": 1.06, "HSE06": 0.75, "DD-PBE0": 0.7, "HISS": 0.68, "HSE06, relaxed": 0.75}, "barrier_eV": {"r²SCAN": 1.5, "HSE06": 1.26, "DD-PBE0": 1.23, "HISS": 1.21, "HSE06, relaxed": 1.26}, "barrier's_range_across_methods": {"eV": 0.29, "percent_of_their_mean": 22}, "zero-point_change_eV": 0.01, "rates": {"100 °C": {"prefactor_THz": 6.9, "log10_of_the_rate_per_second": {"r²SCAN": -7.4, "HSE06": -4.2, "DD-PBE0": -3.7, "HISS": -3.5, "HSE06, relaxed": -4.2}, "range_in_decades": 3.9}, "250 °C": {"prefactor_THz": 8.1, "log10_of_the_rate_per_second": {"r²SCAN": -1.5, "HSE06": 0.7, "DD-PBE0": 1.1, "HISS": 1.3, "HSE06, relaxed": 0.8}, "range_in_decades": 2.8}, "400 °C": {"prefactor_THz": 8.7, "log10_of_the_rate_per_second": {"r²SCAN": 1.7, "HSE06": 3.5, "DD-PBE0": 3.8, "HISS": 3.9, "HSE06, relaxed": 3.5}, "range_in_decades": 2.2}}}, {"hop": "the vacancy moves", "saddles_on_the_way": 2, "film's_change": {"furthest_move": "O by 2.87 Å", "move_over_0.5_Å": "6 O, 3 Ga and 2 Zn", "bonds_broken": "1 In–O, 2 Ga–O and 1 Zn–O", "bonds_made": "4 Ga–O and 1 Zn–O"}, "saddle": {"its_unstable_mode_moves_most": "O", "moving_O's_metals": "Ga at 1.76 Å (4 O), Zn at 1.83 Å (3 O)", "atoms_within_3.5_Å_of_the_moving_O_xyz": "O 0.00 0.00 0.00; Ga -0.66 0.60 1.51; Zn 1.52 0.70 -0.74; O 0.61 1.39 2.59; O -0.72 -0.99 2.88; Ga 0.84 -1.92 2.34; O -2.29 1.42 1.70; O 2.47 2.10 0.24; O 2.71 0.58 -2.13; O 2.18 -2.47 1.17", "imaginary_wavenumber_cm⁻¹": 99}, "end": {"metals_about_the_emptied_site": "InGaZn"}, "end_over_the_start_eV": {"r²SCAN": 1.33, "HSE06": 1.11, "DD-PBE0": 1.1, "HISS": 1.12, "HSE06, relaxed": 1.1}, "barrier_eV": {"r²SCAN": 1.96, "HSE06": 1.75, "DD-PBE0": 1.77, "HISS": 1.77, "HSE06, relaxed": 1.75}, "barrier's_range_across_methods": {"eV": 0.22, "percent_of_their_mean": 12}, "zero-point_change_eV": 0.03, "rates": {"100 °C": {"prefactor_THz": 12.0, "log10_of_the_rate_per_second": {"r²SCAN": -13.5, "HSE06": -10.6, "DD-PBE0": -10.8, "HISS": -10.9, "HSE06, relaxed": -10.5}, "range_in_decades": 2.9}, "250 °C": {"prefactor_THz": 15.0, "log10_of_the_rate_per_second": {"r²SCAN": -5.7, "HSE06": -3.7, "DD-PBE0": -3.9, "HISS": -3.9, "HSE06, relaxed": -3.6}, "range_in_decades": 2.1}, "400 °C": {"prefactor_THz": 17.0, "log10_of_the_rate_per_second": {"r²SCAN": -1.5, "HSE06": 0.1, "DD-PBE0": 0.0, "HISS": 0.0, "HSE06, relaxed": 0.2}, "range_in_decades": 1.6}}}, {"hop": "the vacancy moves", "saddles_on_the_way": 4, "at_the_highest": "a rearrangement on the way", "film's_change": {"furthest_move": "O by 3.09 Å", "move_over_0.5_Å": "6 O, 3 Ga and 2 Zn", "bonds_broken": "1 In–O, 4 Ga–O and 2 Zn–O", "bonds_made": "1 In–O, 4 Ga–O and 1 Zn–O"}, "saddle": {"its_unstable_mode_moves_most": "O", "moving_O's_metals": "Ga at 1.85 Å (4 O), Zn at 1.99 Å (4 O), Ga at 2.11 Å (4 O)", "atoms_within_3.5_Å_of_the_moving_O_xyz": "O 0.00 0.00 0.00; Ga 0.92 1.52 -0.49; Zn -0.92 -1.74 0.33; Ga -1.59 0.78 1.14; Ga 1.84 -1.05 -1.26; O -2.56 -0.58 0.45; O -0.53 2.61 -0.66; O 2.18 0.74 -1.57; O 0.10 -2.03 1.96; O -1.04 0.42 2.84; O 2.55 -1.81 0.27; O 2.13 2.31 0.71", "imaginary_wavenumber_cm⁻¹": 157}, "end": {"metals_about_the_emptied_site": "Ga2Zn"}, "end_over_the_start_eV": {"r²SCAN": 1.57, "HSE06": 1.4, "DD-PBE0": 1.35, "HISS": 1.31, "HSE06, relaxed": 1.4}, "barrier_eV": {"r²SCAN": 2.24, "HSE06": 2.16, "DD-PBE0": 2.21, "HISS": 2.22, "HSE06, relaxed": 2.16}, "barrier's_range_across_methods": {"eV": 0.08, "percent_of_their_mean": 4}, "zero-point_change_eV": -0.02, "other_saddles_that_slow_it": [{"over_r²SCAN's_highest_eV": {"r²SCAN": -0.06, "HSE06": -0.19, "DD-PBE0": -0.23, "HISS": -0.28}, "imaginary_wavenumber_cm⁻¹": 50, "zero-point_change_eV": 0.03, "prefactor_THz": {"100 °C": 1.9, "250 °C": 2.4, "400 °C": 2.7}}], "rates": {"100 °C": {"prefactor_THz": 53.0, "log10_of_the_rate_per_second": {"r²SCAN": -17.2, "HSE06": -15.5, "DD-PBE0": -16.1, "HISS": -16.3, "HSE06, relaxed": -15.5}, "range_in_decades": 1.8}, "250 °C": {"prefactor_THz": 55.0, "log10_of_the_rate_per_second": {"r²SCAN": -8.7, "HSE06": -7.2, "DD-PBE0": -7.6, "HISS": -7.7, "HSE06, relaxed": -7.2}, "range_in_decades": 1.5}, "400 °C": {"prefactor_THz": 57.0, "log10_of_the_rate_per_second": {"r²SCAN": -3.9, "HSE06": -2.7, "DD-PBE0": -2.9, "HISS": -2.9, "HSE06, relaxed": -2.7}, "range_in_decades": 1.3}}, "notes": ["Its rates count the other saddle given too, while the barrier and the prefactor beside them are those of r²SCAN's highest alone. A height over it is from single points at both saddles, as the search left them, with spin tested only at a narrow gap. Relaxed HSE06 takes HSE06's."]}]}, {"charge": "0", "start": {"vacant_O_site_in_the_perfect_film": {"its_metals_(and_how_many_O_each_has)": "Ga at 1.84 Å (4 O), Ga at 2.02 Å (5 O), In at 2.25 Å (6 O), Zn at 2.35 Å (5 O)", "Bader_charge_e": -1.32, "electron's_potential_energy_over_the_mean_at_O_eV": 0.06}, "trapped_electrons": {"of_the_highest_filled_level": "Ga with 3 O has 30% (and gains 0.88 e), In with 5 O has 7% (and gains 0.17 e)", "closest_of_those_metals": "Ga–In at 3.14 Å, against 3.52 in the perfect film"}}, "search": "12 relaxations at neighbouring places, 14 NEBs and 17 saddles", "ionising": "It can give electrons to the conduction band. In r²SCAN the lowest such way found has its top 0.24 eV over the start. That is only an upper bound, and has no rate, since the band lies well over its true edge at this k-point. That way is lower than any hop that was found at this charge, so in r²SCAN it would probably ionise first.", "hops": [{"hop": "the vacancy moves", "saddles_on_the_way": 1, "film's_change": {"furthest_move": "O by 2.68 Å", "move_over_0.5_Å": "2 O, 1 Zn and 1 Ga", "bonds_broken": "1 Ga–O and 1 Zn–O", "bonds_made": "1 In–O, 1 Ga–O and 1 Zn–O"}, "saddle": {"its_unstable_mode_moves_most": "O", "moving_O's_metals": "Ga at 1.90 Å (4 O), Ga at 2.05 Å (4 O), Zn at 2.14 Å (4 O), Ga at 2.31 Å (4 O)", "atoms_within_3.5_Å_of_the_moving_O_xyz": "O 0.00 0.00 0.00; Ga 1.12 1.36 -0.69; Ga -1.45 0.59 1.33; Zn -0.86 -1.94 0.30; Ga 1.55 -1.42 -0.97; O -2.45 -0.79 0.61; O 2.39 0.20 -1.34; O 2.14 2.01 0.76; O 0.11 -2.30 1.98; O -1.06 0.01 3.04; O 0.56 2.51 -1.97; O 2.61 -2.18 0.39", "imaginary_wavenumber_cm⁻¹": 283}, "end": {"trapped_electrons": {"of_the_highest_filled_level": "Ga with 3 O has 25% (and gains 0.72 e), Zn with 3 O has 24% (and gains 0.45 e)", "closest_of_those_metals": "Ga–Zn at 2.39 Å, against 3.12 in the perfect film"}, "metals_about_the_emptied_site": "Ga2Zn"}, "end_over_the_start_eV": {"r²SCAN": -0.99, "HSE06": -0.96, "DD-PBE0": -1.06, "HISS": -1.18, "HSE06, relaxed": -0.96}, "barrier_eV": {"r²SCAN": 1.08, "HSE06": 1.34, "DD-PBE0": 1.61, "HISS": 1.69, "HSE06, relaxed": 1.34}, "barrier's_range_across_methods": {"eV": 0.61, "percent_of_their_mean": 43}, "zero-point_change_eV": -0.06, "rates": {"100 °C": {"prefactor_THz": 53.0, "log10_of_the_rate_per_second": {"HSE06": -4.4, "DD-PBE0": -8.0, "HISS": -9.1, "HSE06, relaxed": -4.4}, "range_in_decades": 4.7}, "250 °C": {"prefactor_THz": 43.0, "log10_of_the_rate_per_second": {"HSE06": 0.7, "DD-PBE0": -1.9, "HISS": -2.7, "HSE06, relaxed": 0.7}, "range_in_decades": 3.4}, "400 °C": {"prefactor_THz": 39.0, "log10_of_the_rate_per_second": {"HSE06": 3.6, "DD-PBE0": 1.5, "HISS": 0.9, "HSE06, relaxed": 3.6}, "range_in_decades": 2.6}}, "notes": ["At the saddle, in r²SCAN, the highest filled level lies over the conduction edge or within 0.3 eV of it, so in a larger cell the band may take its electrons.", "At the saddle, in DD-PBE0, two electrons are unpaired, though the structure was found without spin."]}]}], "note_on_the_runs": "A run of rough relaxations has up to four, with the time of all and the steps of the longest.", "run_times": ["rough r²SCAN relaxations of a search, in our DFT code, 6 runs (167 atoms): 82 to 447 s each on 8 vCPUs (AMD EPYC).", "rough r²SCAN bands, with their saddles and descents, in our DFT code, 56 runs (167 atoms): 103 to 2,713 s each on 8 vCPUs (AMD EPYC, AMD EPYC 9755, Intel Xeon).", "a rough r²SCAN saddle and its descents, in our DFT code (167 atoms): 519 s on 4 vCPUs (AMD EPYC 9755).", "r²SCAN saddle search and single point, in our DFT code, 5 runs (167 atoms): 389 to 1,139 s each on 8 vCPUs (AMD EPYC, AMD EPYC 9755).", "single points in HSE06, DD-PBE0, HISS, with the search for lower states, in our DFT code, 6 runs (167 atoms): 41 to 460 s each on one H200.", "HSE06 saddle search and single point, in our DFT code, 3 runs (167 atoms): 33 to 43 s each on one H200.", "r²SCAN relaxation and single point, in our DFT code, 4 runs (167 atoms): 302 to 402 s each on 8 vCPUs (AMD EPYC, AMD EPYC 9755).", "HSE06 relaxation and single point, in our DFT code, 3 runs (167 atoms): 23 to 26 s each on one H200.", "the whole cell's rough r²SCAN force constants, by finite differences, in our DFT code, 3 runs (167 atoms): 200 to 241 s each on one H100.", "the whole cell's rough r²SCAN force constants, by finite differences, in our DFT code, 4 runs (167 atoms): 199 to 253 s each on one H200.", "single points in HSE06, DD-PBE0, HISS, with the search for lower states, in our DFT code, 2 runs (167 atoms): 42 to 68 s each on one H100.", "HSE06 saddle search and single point, in our DFT code (167 atoms): 37 s on one H100.", "HSE06 relaxation and single point, in our DFT code (167 atoms): 23 s on one H100.", "single points in r²SCAN, HSE06, DD-PBE0, HISS, with the search for lower states, in our DFT code, 2 runs (167 atoms): 44 s each on one H100."]}